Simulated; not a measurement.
{"series": "Diffusion of Co in place of Ti, with one Ti vacancy, along grain boundaries of TiSi2 (C54)", "what_changes": "the boundary", "about": "These values are gathered from the members' own records, and the series may have further members that aren't given here. A pair of members is compared in the methods that have both. The methods disagree on it if two put it in opposite orders, each by more than any stated margin, and it's otherwise too close to tell if one is within that margin. Signs are counted likewise. A percentage is null where the mean size is within the margin. Agreement between methods doesn't show that they're right.", "quantities": [{"quantity": "migration barrier in the easiest direction, in eV", "methods_and_checks": ["r²SCAN forms and saddles in the DFT code, from a learned potential's search, with the other methods as single points on those structures, scaled to their own lattices. They're at 0 K, with one defect in a small periodic cell. Each migration barrier counts from the lowest state in its own cell, so a boundary that binds the mover can have a higher one than the crystal and still carry more. A migration barrier leaves out the cost of forming the defect. Antisites weren't sought beside a guest, while one of the host's own defects stands for any small group that was found with that atom less or more. Too few measurements could be compared to pass or fail our migration barriers in conducting compounds. The mean error of r²SCAN was 1.56 eV for 3 loosely measured activation energies of guests in films of TiN (205% of their size, with all of ours too high). Such measurements disagree widely, and a film may have open gaps between its grains."], "members": [{"member": "(011) twin boundary", "r²SCAN": 3.27, "PBEsol": 3.34, "RPBE": 3.05}, {"member": "(131) twin boundary", "note": "For Co in place of Ti, with one Ti vacancy, at the boundary: in this narrow cell it can travel through its periodic image, by a closed row of displaced atoms or by leaving a part of itself behind, which is no lone defect's route. Such forms, and the hops whose proposed paths do so, were set aside. At the boundary a lone Ti vacancy's lowest route passes through antisites in r²SCAN. Those weren't sought systematically beside the guest, so the guest's barrier may be too high, and its values don't compare with that vacancy's.", "r²SCAN": 3.76, "PBEsol": 3.86, "RPBE": 3.51}, {"member": "(113) twin boundary", "note": "For Co in place of Ti, with one Ti vacancy, at the boundary: in this narrow cell it can travel through its periodic image, by a closed row of displaced atoms or by leaving a part of itself behind, which is no lone defect's route. Such forms, and the hops whose proposed paths do so, were set aside. At the boundary a lone Ti vacancy's lowest route passes through antisites in r²SCAN. Those weren't sought systematically beside the guest, so the guest's barrier may be too high, and its values don't compare with that vacancy's.", "r²SCAN": 3.13, "PBEsol": 3.26, "RPBE": 2.92}], "agreement": {"margin": 0.05, "PBEsol against r²SCAN": {"on_each_member's_sign": {"agree": 3, "disagree": 0}, "on_each_pair's_order": {"agree": 3, "disagree": 0}, "mean_difference": 0.1, "mean_absolute_difference_as_percent_of_the_mean_size": 3.0, "mean_absolute_difference_in_changes_between_members_as_percent_of_their_mean_size": 9.5}, "RPBE against r²SCAN": {"on_each_member's_sign": {"agree": 3, "disagree": 0}, "on_each_pair's_order": {"agree": 3, "disagree": 0}, "mean_difference": -0.227, "mean_absolute_difference_as_percent_of_the_mean_size": 6.7, "mean_absolute_difference_in_changes_between_members_as_percent_of_their_mean_size": 6.3}}}, {"quantity": "segregation energy of the lowest state, in eV (negative where it's bound)", "methods_and_checks": ["r²SCAN forms and saddles in the DFT code, from a learned potential's search, with the other methods as single points on those structures, scaled to their own lattices. They're at 0 K, with one defect in a small periodic cell. Each migration barrier counts from the lowest state in its own cell, so a boundary that binds the mover can have a higher one than the crystal and still carry more. A migration barrier leaves out the cost of forming the defect. Antisites weren't sought beside a guest, while one of the host's own defects stands for any small group that was found with that atom less or more. Too few measurements could be compared to pass or fail our migration barriers in conducting compounds. The mean error of r²SCAN was 1.56 eV for 3 loosely measured activation energies of guests in films of TiN (205% of their size, with all of ours too high). Such measurements disagree widely, and a film may have open gaps between its grains. The perfect crystal's energy, from which a segregation energy counts, is corrected to a cell of 384 sites, by r²SCAN's change there, in every method. "], "members": [{"member": "(011) twin boundary", "note": "For Co in place of Ti, with one Ti vacancy, in the perfect crystal: its route in any direction passes a form with an atom on another element's site, and such routes weren't sought systematically.", "r²SCAN": -0.34, "PBEsol": -0.23, "RPBE": -0.25}, {"member": "(131) twin boundary", "note": "For Co in place of Ti, with one Ti vacancy, at the boundary: in this narrow cell it can travel through its periodic image, by a closed row of displaced atoms or by leaving a part of itself behind, which is no lone defect's route. Such forms, and the hops whose proposed paths do so, were set aside. For Co in place of Ti, with one Ti vacancy, in the perfect crystal: its route in any direction passes a form with an atom on another element's site, and such routes weren't sought systematically. At the boundary a lone Ti vacancy's lowest route passes through antisites in r²SCAN. Those weren't sought systematically beside the guest, so the guest's barrier may be too high, and its values don't compare with that vacancy's.", "r²SCAN": -1.41, "PBEsol": -1.22, "RPBE": -1.2}, {"member": "(113) twin boundary", "note": "For Co in place of Ti, with one Ti vacancy, at the boundary: in this narrow cell it can travel through its periodic image, by a closed row of displaced atoms or by leaving a part of itself behind, which is no lone defect's route. Such forms, and the hops whose proposed paths do so, were set aside. For Co in place of Ti, with one Ti vacancy, in the perfect crystal: its route in any direction passes a form with an atom on another element's site, and such routes weren't sought systematically. At the boundary a lone Ti vacancy's lowest route passes through antisites in r²SCAN. Those weren't sought systematically beside the guest, so the guest's barrier may be too high, and its values don't compare with that vacancy's.", "r²SCAN": -3.29, "PBEsol": -3.19, "RPBE": -2.91}], "agreement": {"margin": 0.05, "PBEsol against r²SCAN": {"on_each_member's_sign": {"agree": 3, "disagree": 0}, "on_each_pair's_order": {"agree": 3, "disagree": 0}, "mean_difference": 0.133, "mean_absolute_difference_as_percent_of_the_mean_size": 7.9, "mean_absolute_difference_in_changes_between_members_as_percent_of_their_mean_size": 3.1}, "RPBE against r²SCAN": {"on_each_member's_sign": {"agree": 3, "disagree": 0}, "on_each_pair's_order": {"agree": 3, "disagree": 0}, "mean_difference": 0.227, "mean_absolute_difference_as_percent_of_the_mean_size": 13.5, "mean_absolute_difference_in_changes_between_members_as_percent_of_their_mean_size": 9.8}}}, {"quantity": "migration barrier in the easiest direction less the perfect crystal's, in eV", "methods_and_checks": ["r²SCAN forms and saddles in the DFT code, from a learned potential's search, with the other methods as single points on those structures, scaled to their own lattices. They're at 0 K, with one defect in a small periodic cell. Each migration barrier counts from the lowest state in its own cell, so a boundary that binds the mover can have a higher one than the crystal and still carry more. A migration barrier leaves out the cost of forming the defect. Antisites weren't sought beside a guest, while one of the host's own defects stands for any small group that was found with that atom less or more. Too few measurements could be compared to pass or fail our migration barriers in conducting compounds. The mean error of r²SCAN was 1.56 eV for 3 loosely measured activation energies of guests in films of TiN (205% of their size, with all of ours too high). Such measurements disagree widely, and a film may have open gaps between its grains."], "members": [{"member": "(011) twin boundary", "note": "For Co in place of Ti, with one Ti vacancy, in the perfect crystal: its route in any direction passes a form with an atom on another element's site, and such routes weren't sought systematically.", "r²SCAN": -0.41, "PBEsol": -0.45, "RPBE": -0.41}, {"member": "(131) twin boundary", "note": "For Co in place of Ti, with one Ti vacancy, at the boundary: in this narrow cell it can travel through its periodic image, by a closed row of displaced atoms or by leaving a part of itself behind, which is no lone defect's route. Such forms, and the hops whose proposed paths do so, were set aside. For Co in place of Ti, with one Ti vacancy, in the perfect crystal: its route in any direction passes a form with an atom on another element's site, and such routes weren't sought systematically. At the boundary a lone Ti vacancy's lowest route passes through antisites in r²SCAN. Those weren't sought systematically beside the guest, so the guest's barrier may be too high, and its values don't compare with that vacancy's.", "r²SCAN": 0.09, "PBEsol": 0.06, "RPBE": 0.05}, {"member": "(113) twin boundary", "note": "For Co in place of Ti, with one Ti vacancy, at the boundary: in this narrow cell it can travel through its periodic image, by a closed row of displaced atoms or by leaving a part of itself behind, which is no lone defect's route. Such forms, and the hops whose proposed paths do so, were set aside. For Co in place of Ti, with one Ti vacancy, in the perfect crystal: its route in any direction passes a form with an atom on another element's site, and such routes weren't sought systematically. At the boundary a lone Ti vacancy's lowest route passes through antisites in r²SCAN. Those weren't sought systematically beside the guest, so the guest's barrier may be too high, and its values don't compare with that vacancy's.", "r²SCAN": -0.54, "PBEsol": -0.53, "RPBE": -0.54}], "agreement": {"margin": 0.05, "PBEsol against r²SCAN": {"on_each_member's_sign": {"agree": 3, "disagree": 0}, "on_each_pair's_order": {"agree": 3, "disagree": 0}, "mean_difference": -0.02, "mean_absolute_difference_as_percent_of_the_mean_size": 7.7, "mean_absolute_difference_in_changes_between_members_as_percent_of_their_mean_size": 7.9}, "RPBE against r²SCAN": {"on_each_member's_sign": {"agree": 2, "disagree": 0, "too_close_to_tell": 1}, "on_each_pair's_order": {"agree": 3, "disagree": 0}, "mean_difference": -0.0133, "mean_absolute_difference_as_percent_of_the_mean_size": 3.8, "mean_absolute_difference_in_changes_between_members_as_percent_of_their_mean_size": 6.3}}}, {"quantity": "activation energy of that mover's dilute flux in the easiest direction less the perfect crystal's, in eV (with the segregation energy counted)", "methods_and_checks": ["r²SCAN forms and saddles in the DFT code, from a learned potential's search, with the other methods as single points on those structures, scaled to their own lattices. They're at 0 K, with one defect in a small periodic cell. Each migration barrier counts from the lowest state in its own cell, so a boundary that binds the mover can have a higher one than the crystal and still carry more. A migration barrier leaves out the cost of forming the defect. Antisites weren't sought beside a guest, while one of the host's own defects stands for any small group that was found with that atom less or more. Too few measurements could be compared to pass or fail our migration barriers in conducting compounds. The mean error of r²SCAN was 1.56 eV for 3 loosely measured activation energies of guests in films of TiN (205% of their size, with all of ours too high). Such measurements disagree widely, and a film may have open gaps between its grains. The perfect crystal's energy, from which a segregation energy counts, is corrected to a cell of 384 sites, by r²SCAN's change there, in every method. "], "members": [{"member": "(011) twin boundary", "note": "For Co in place of Ti, with one Ti vacancy, in the perfect crystal: its route in any direction passes a form with an atom on another element's site, and such routes weren't sought systematically.", "r²SCAN": -0.74, "PBEsol": -0.68, "RPBE": -0.67}, {"member": "(131) twin boundary", "note": "For Co in place of Ti, with one Ti vacancy, at the boundary: in this narrow cell it can travel through its periodic image, by a closed row of displaced atoms or by leaving a part of itself behind, which is no lone defect's route. Such forms, and the hops whose proposed paths do so, were set aside. For Co in place of Ti, with one Ti vacancy, in the perfect crystal: its route in any direction passes a form with an atom on another element's site, and such routes weren't sought systematically. At the boundary a lone Ti vacancy's lowest route passes through antisites in r²SCAN. Those weren't sought systematically beside the guest, so the guest's barrier may be too high, and its values don't compare with that vacancy's.", "r²SCAN": -1.32, "PBEsol": -1.16, "RPBE": -1.15}, {"member": "(113) twin boundary", "note": "For Co in place of Ti, with one Ti vacancy, at the boundary: in this narrow cell it can travel through its periodic image, by a closed row of displaced atoms or by leaving a part of itself behind, which is no lone defect's route. Such forms, and the hops whose proposed paths do so, were set aside. For Co in place of Ti, with one Ti vacancy, in the perfect crystal: its route in any direction passes a form with an atom on another element's site, and such routes weren't sought systematically. At the boundary a lone Ti vacancy's lowest route passes through antisites in r²SCAN. Those weren't sought systematically beside the guest, so the guest's barrier may be too high, and its values don't compare with that vacancy's.", "r²SCAN": -3.83, "PBEsol": -3.72, "RPBE": -3.45}], "agreement": {"margin": 0.05, "PBEsol against r²SCAN": {"on_each_member's_sign": {"agree": 3, "disagree": 0}, "on_each_pair's_order": {"agree": 3, "disagree": 0}, "mean_difference": 0.11, "mean_absolute_difference_as_percent_of_the_mean_size": 5.6, "mean_absolute_difference_in_changes_between_members_as_percent_of_their_mean_size": 3.2}, "RPBE against r²SCAN": {"on_each_member's_sign": {"agree": 3, "disagree": 0}, "on_each_pair's_order": {"agree": 3, "disagree": 0}, "mean_difference": 0.207, "mean_absolute_difference_as_percent_of_the_mean_size": 10.5, "mean_absolute_difference_in_changes_between_members_as_percent_of_their_mean_size": 10.0}}}]}